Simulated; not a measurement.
{"reaction": "SiCl2(NH2)2 + NH3 → SiCl(NH2)3 + HCl", "what": "Protolysis in the gas: the NH2 of NH3 takes the place of Cl on Si, and that leaves with its H.", "about": "One reaction of two uncharged molecules in the gas. The first is a precursor for atomic layer or chemical vapour deposition, a fragment of one or the product of its earlier exchanges, and the other a co-reactant, etchant, by-product or radical that it may meet. Such reactions run where doses overlap, and are only analogues of those on a surface. The reaction was listed by rule, so the same pair may react faster in another way, and its molecules may never have been made. Each is taken as a monomer, though some, such as BH3 and many of Al's, dimerise. Formulas show which atoms are joined, and no multiple bonds.", "method": {"program": "PySCF 2.15.1, in Gaussian basis sets with density fitting. Elements beyond Kr have scalar-relativistic core potentials, and lighter ones no relativity.", "search": "The learned potential OrbMol-v2 searched each molecule's shapes, conformers and spins. It sought the path from random guesses with the bonds half made, and by drawing the free molecules together, and followed each saddle down on both sides. Isomers of one complex are taken to interconvert freely.", "structures": "The lowest few forms of each molecule and the lowest path's saddles were relaxed in ωB97X-D3(BJ), in def2-TZVP with def2-SVP on C and H. So were that path's intermediates, and the reactants' complex and the deepest one where the potential binds them by over 34 kJ/mol, in one whole spin. That functional also gave the harmonic vibrations (by finite differences), the dipoles, the Mayer bond orders and the Hirshfeld charges, whose free atoms are spherical, spin-restricted Hartree–Fock ones.", "energies": "Single points on those structures in def2-TZVPD, with no counterpoise correction. ωB97M-V is the main method, and each molecule has the spin that is lowest in it. Open shells are unrestricted, and so is a singlet saddle, pair's complex or molecule with a partly filled d shell, where ωB97X-D3(BJ) finds that lower. Those states were tested for stability only in that functional, from which the others start. The d⁰ molecules of Cr, Ru and Os were tested too, unless a doubt says otherwise, but are taken as open shells only where all four functionals prefer that by 8 kJ/mol or more, since exact exchange favours it. Other singlet molecules are restricted and untested. r²SCAN has no exact exchange, and usually puts barriers too low. Spin–orbit coupling is left out, but for the levels of free O, OH and halogen atoms, which are from separate first-order PBE0 runs in our DFT code.", "CCSD(T)": "On restricted Hartree–Fock orbitals with a frozen core, in def2-TZVPP, plus MP2's change on going to def2-QZVPP. It isn't extrapolated to a complete basis. Transition metals' outer s and p shells, and the d shells of Ga to Br and In to I, are correlated in these valence bases with no counterpoise correction, which overbinds their saddles and complexes (by up to 26 kJ/mol, or 39%, in a few tests in MP2).", "thermal_terms": "Ideal gases at 1 bar, of rigid rotors with unscaled harmonic vibrations, each in one conformer. The entropy of modes under about 100 cm⁻¹ is damped by Grimme's formula. All the methods share these terms.", "rates": "Transition-state theory from the free reactants over each saddle, with Eckart's tunnelling. That is in series with their meeting, as hard spheres 5 Å across, and with the products' parting, by detailed balance with such a meeting (or for a single product, with its falling apart at kT/h). They're forward rates, in the limit of high pressure, with any complex in a steady state. An error of 10 kJ/mol changes one eightfold at 300 °C. The shared entropies' error can be tenfold too, and isn't in the spread."}, "known_errors": ["Against measurements on small molecules, ωB97M-V missed three of our five marks. Its reaction enthalpies are off by 7 kJ/mol on average (8%) in 27 cases with no transition metal, which passed, and by 20 (24%) in 14 with one, which missed. Its 16 rates of abstraction are off threefold on average, which passed. Its 12 other rates are off twentyfold, and their changes between like cases by 106%, which missed. The worst are its only two of transition metals: Ti(NMe2)4 with NH3 is ten million times too slow, for no known reason, and Fe(CO)4 with H2, which changes spin, 20,000 times too fast. Its 20 activation energies are off by 7 kJ/mol (42%), which missed. In that order CCSD(T), which lacks that Ti case, is off by 6%, 16%, elevenfold, eightfold and 21%. Four more cases have no calculated rate. Nearly all the rates are of silanes and germanes, and none is of Mo, W, Ru, Rh or Ir, nor of an exchange between centres, a silylation, an addition to an oxo or a transfer of O.", "In 47 random cases with a rate, most of them small, a separate search from other random starts gave one over ten times higher in 1 (2%), by 300,000 times, and over ten times lower in 2.", "DFT refines only the potential's lowest saddle for a stage, unless that fails. "], "molecules": {"SiCl2(NH2)2": {"spin": "singlet", "reacting_bonds": ["Si–Cl 2.05 Å, order 1.16"], "charges_e": ["Si +0.42"], "dipole_D": 2.42, "symmetry_number": 2}, "NH3": {"spin": "singlet", "reacting_bonds": ["H–N 1.01 Å, order 1.00"], "dipole_D": 1.7, "symmetry_number": 3}, "SiCl(NH2)3": {"spin": "singlet", "reacting_bonds": ["Si–N 1.71 Å, order 1.23"], "charges_e": ["Si +0.44"], "dipole_D": 2.49, "symmetry_number": 1}, "HCl": {"spin": "singlet", "reacting_bonds": ["H–Cl 1.28 Å, order 0.99"], "dipole_D": 1.26, "symmetry_number": 1}}, "reaction_enthalpy_at_298_K_kJ_mol": {"ωB97M-V": 32.1, "PW6B95-D3(BJ)": 35.1, "PBE0-D3(BJ)": 35.8, "r²SCAN-D4": 35.2, "CCSD(T)": 30.3, "range": "5.5 kJ/mol, 16% of their mean size", "signs": "agree"}, "of_which_zero_point_kJ_mol": -7.4, "reaction_entropy_at_298_K_J_mol_K": -3.4, "ωB97M-V_reaction_free_energy_at_1_bar_kJ_mol": {"100 °C": 33.4, "200 °C": 33.4, "300 °C": 33.3, "400 °C": 33.0}, "paths": [{"whole_spin": "singlet", "tries": 276, "path": "The lowest found. A lower one may exist.", "stages": [{"saddle_between": "the reactants' complex and the products' complex, by descents in DFT", "imaginary_mode_cm-1": "521i", "enthalpy_over_the_free_reactants_at_298_K_kJ_mol": {"ωB97M-V": 6.9, "PW6B95-D3(BJ)": 9.4, "PBE0-D3(BJ)": -4.1, "r²SCAN-D4": -7.1, "CCSD(T)": 10.6, "range": "17.7 kJ/mol, of values near zero", "signs": "differ"}, "of_which_zero_point_kJ_mol": -2.9, "entropy_at_298_K_J_mol_K": -154.1, "parting": ["Si–Cl 3.36 Å, order 0.10", "H–N 1.29 Å, order 0.42"], "forming": ["Si–N 1.78 Å, order 0.98", "H–Cl 1.55 Å, order 0.58"], "charge_on_the_first_reactants_atoms_e": -0.21, "structure_Å": "N 0.00 0.00 0.00; H 0.67 -0.29 0.71; H 0.43 0.43 -0.80; Si -1.56 0.43 0.50; N -1.91 1.58 1.69; H -1.47 1.49 2.59; H -2.11 2.54 1.44; Cl -0.28 -0.98 3.27; Cl -2.59 0.98 -1.18; N -2.20 -1.08 1.19; H -2.09 -1.90 0.60; H -3.15 -1.02 1.54; H -1.39 -1.18 2.20"}]}], "rates": {"°C": [100, 200, 300, 400], "log10_rate_constant_cm3_per_molecule_and_s": {"ωB97M-V": [-15.5, -15.1, -14.9, -14.7], "PW6B95-D3(BJ)": [-15.8, -15.4, -15.1, -14.9], "PBE0-D3(BJ)": [-14.7, -14.0, -13.9, -13.8], "r²SCAN-D4": [-14.5, -13.8, -13.6, -13.6], "CCSD(T)": [-16.0, -15.5, -15.2, -15.0], "range": [1.5, 1.7, 1.6, 1.4]}, "ωB97M-V_log10_chance_per_collision": [-6.3, -5.9, -5.7, -5.6], "ωB97M-V_limited_at_300_°C_by": "a saddle", "ωB97M-V_tunnelling_factor_at_the_highest_saddle": [1.0, 1.0, 1.0, 1.0]}, "run_times": ["search over shapes, conformers and spins, with the learned potential OrbMol-v2, 4 runs (2 to 11 atoms): 10 to 35 s each on 4 vCPUs (AMD EPYC).", "ωB97X-D3(BJ) relaxations and vibrations, and single points in four functionals, in PySCF, 2 runs (9 to 11 atoms): 136 to 255 s each on 8 vCPUs (AMD EPYC).", "ωB97X-D3(BJ) relaxations and vibrations, and single points in four functionals, in PySCF, 2 runs (2 to 4 atoms): 8 to 16 s each on 4 vCPUs (AMD EPYC).", "search for a reaction's path, with the learned potential OrbMol-v2, 2 runs (13 atoms): 373 to 622 s each on 16 vCPUs (AMD EPYC).", "ωB97X-D3(BJ) saddle search and vibrations, and single points in four functionals, in PySCF (13 atoms): 1,548 s on 8 vCPUs (Intel Xeon).", "CCSD(T) in a triple-zeta basis, and MP2 in that and a quadruple-zeta one, in PySCF (13 atoms): 949 s on 16 vCPUs (Intel Xeon).", "CCSD(T) in a triple-zeta basis, and MP2 in that and a quadruple-zeta one, in PySCF, 2 runs (9 to 11 atoms): 298 to 412 s each on 8 vCPUs (AMD EPYC).", "CCSD(T) in a triple-zeta basis, and MP2 in that and a quadruple-zeta one, in PySCF, 2 runs (2 to 4 atoms): 4 to 8 s each on 4 vCPUs (AMD EPYC)."]}